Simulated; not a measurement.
{"formula": "Fr2MgSe2", "space_group": "Ibam", "property": "effective masses", "method": {"name": "r²SCAN+rVV10 without spin–orbit coupling or phonons, as the bare bands' conductivity masses, averaged over each edge's carriers at 300 K", "program": "The DFT code and BoltzTraP2 26.3.1", "known_error": "In our tests against HSE06 with spin–orbit coupling, r²SCAN's mean masses were 8% off for the electrons of 12 semiconductors and 13% off for the holes of nine, which were mostly too light."}, "notes": ["A carrier's mass is the harmonic mean over directions.", "The distance to the next band is the least at one k-point, among the states within 0.1 eV of the edge.", "Spin–orbit coupling on its heavy atoms can change the masses markedly.", "Coordinates of k are in the reciprocal axes of the conventional cell.", "The remaining notes are on the crystal's structure and ground state.", "Nearly all the compounds of Fr from which the hull is built are copies of like elements' compounds, so a missing competing phase is likelier than usual.", "The gap in r²SCAN+rVV10 is typically 20 to 30% too narrow, by our tests."], "values": {"electron_mass_mₑ": 0.23, "electron_masses_by_direction_mₑ": {"along c": 0.23, "along a": 0.23, "along b": 0.24}, "electron_density_of_states_mass_mₑ": 0.23, "effective_density_of_conduction_states_at_300_K_per_cm3": 2.8e+18, "conduction_bottom_at": "Γ", "distance_to_the_next_conduction_band_eV": 1.59, "hole_mass_mₑ": 1.5, "hole_masses_by_direction_mₑ": {"along b": 1.1, "along c": 1.5, "along a": 2.2}, "hole_density_of_states_mass_mₑ": 1.4, "effective_density_of_valence_states_at_300_K_per_cm3": 4.4e+19, "valence_top_at": "zone-boundary point k = (0, 1, 0)", "distance_to_the_next_valence_band_eV": 0.2}, "structure": {"cell": {"a": 7.675, "b": 14.605, "c": 6.799}, "sites": [["Fr", "8j", 0.1586, 0.3492, 0], ["Mg", "4a", 0, 0, 0.25], ["Se", "8j", 0.1792, 0.096, 0]], "relaxed_in": "r²SCAN+rVV10", "starting_structure": "a guess, made by putting other elements into another crystal's structure, with its cell estimated from like compounds, by learned potentials and a fit to DFT's volumes"}, "ground_state": {"method": "r²SCAN+rVV10", "program": "dft", "energy_above_hull_meV_per_atom": 0, "magnetic_order": "none"}, "run_times": {"this_property": ["r²SCAN+rVV10 single point with band energies (10 atoms, 32 k-points, bands at 32 k-points): 76 s on 4 vCPUs (Intel Xeon).", "r²SCAN+rVV10 single point with band energies, 5 runs (10 atoms, 32 k-points): from 22 s (bands at 68 k-points) to 74 s (bands at 320 k-points) on 16 vCPUs (Intel Xeon), summing to 4.0 min.", "BoltzTraP2, band interpolation and Boltzmann transport (10 atoms, 5 bands, 338 irreducible k-points): 9 s on 4 vCPUs (AMD EPYC).", "Together these used 70 vCPU-minutes."]}}